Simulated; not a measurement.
{"film": "amorphous In–Ga–Zn oxide (In:Ga:Zn = 3:2:1)", "defect": "two H in an oxygen vacancy", "series": "Pairs of H in oxygen vacancies in amorphous In–Ga–Zn oxide (In:Ga:Zn = 3:2:1), from site to site", "method": "Plane-wave PAW DFT in our DFT code, at the one k-point (¼, ¼, ¼) and at the film's own fixed lattice. r²SCAN found the structures, with the middle of a smooth cutoff at 330 eV in the searches and then at 540 eV. HSE06, DD-PBE0 and HISS are single points at those structures, at 510 eV. DD-PBE0 has 1/ε∞ = 0.267 of exact exchange, by the film's calculated ε∞, and HISS is a double range-separated hybrid. An even number of electrons was relaxed without spin, and then tested for a lower magnetic state in r²SCAN, but in the hybrids only at saddles with a narrow gap. \"HSE06, relaxed\" is no single point, but has each structure converged again in HSE06. At each charge DFT relaxed starting structures about the site, and for a full shell that stayed there a learned potential proposed more. The lowest form at the site was taken, which needn't be the lowest in the cell. Where hops were searched, it then settled, step by step, into any lower minimum that it reaches with its electrons kept, either over less than 0.2 eV or, if that minimum is no hop away, by a way no higher than its lowest hop. Values are for the settled form unless they say otherwise. At charge 0 only forms with both H on metals were searched, and others may lie lower. At +2, which was searched less widely, the pair is H₂, or one H on metal with a hydroxyl near it. A hop moves an O or H by over 1.5 Å to another site, or changes what an H is bonded to. It keeps any trapped electrons at every minimum and saddle on its way, and in r²SCAN has a barrier back of at least 0.15 eV. Its barrier is r²SCAN's highest saddle over the start, with no zero-point energy or correction for images. Where it has several, those within 0.1 eV of that one were tested too, and some lower ones, as where its prefactor is large. Its rate adds the waiting time over any of them that lengthens the wait by a quarter or more in some method. An untested one may still be the slowest. A rate is along that one way, and counts no time in any minimum but the start. A hop's end may fall further. A single hop may be undone, so these aren't the activation energies of diffusion. Climbing-image nudged elastic bands (NEBs) ran towards the likeliest neighbouring minima. A saddle was sought at each hump, and any that converged was relaxed down both sides, until saddles, or NEBs with no hump, joined the two ends, or a few rounds had run. The lowest hops found are given, with each sort of end in turn. Rates are from harmonic transition-state theory with quantum modes and no thermal expansion, times Skodje and Truhlar's tunnelling factor for a parabolic barrier. A prefactor is one saddle's rate divided by exp(−barrier/kT), so it includes the zero-point energy, which the barrier leaves out. Every method's rate has r²SCAN's prefactor, in which any other mode within 15 cm⁻¹ of zero counts as 15. The modes are the whole cell's, at the lower cutoff. Structures and charges are r²SCAN's. In, Ga and Zn count as bonded to O within 2.65, 2.35 and 2.5 Å, and to H within 2.45, 2.2 and 2.25. A bond to O is broken or made if it passes that by 0.15 Å on both sides. Coordinates are in Å from the O, the vacant site, the H or the middle of two H.", "film's_making": "The film is modelled by 8 cubic, periodic and stoichiometric cells of 174 atoms, with no surface and no hydrogen of their own. A learned potential cooled each from a melt, at 10 K/ps from 1,900 to 700 K, at no pressure. r²SCAN relaxed the cells to zero pressure, though a cube keeps a shear stress of about 1 GPa, and aged them: it put a vacancy (neutral, and +2) or a proton at each O, or a hydride beside each metal atom, relaxed, undid that and relaxed again, and kept any form that was over 0.04 eV lower with no O–O or metal–metal bond. A wider search can still find lower ones. A sputtered or ALD film isn't made so, and its structure may differ.", "known_errors": "At 34 sites r²SCAN's search was repeated with twice the effort and another seed. Of their 50 lowest barriers, 37 stayed within 0.05 eV. The rest moved by a median of 24%, and three several-fold, mostly as the defect began in another form. At the full cutoff and with opposite finite differences, 12 hops' r²SCAN prefactors moved by 0.08 of a decade (root mean square; 20%), but the harmonic approximation itself wasn't tested. Converged again in cells eight times as large, in r²SCAN at the lower cutoff, 61 barriers moved by 0.10 eV (root mean square; 12% of their mean), and most where the defect rearranges the film widely. Nine more had saddles whose filled level lay over r²SCAN's conduction edge or within 0.3 eV of it, and at least four of those ionised. Even with their electrons kept at the defect, the nine fell by 25% on average (17% in HSE06 at those structures), and two by over 75%. At the same structures, 31 r²SCAN barriers differed in VASP by 0.05 eV (root mean square; 6%). Against the RPA at the same structures, 36 barriers of defects with H were on average 12% lower in r²SCAN, and 7 to 8% in HSE06 and DD-PBE0, while HISS's scattered by 12%. For 24 of bare vacancies, the root mean square difference was 5% in HSE06 and DD-PBE0, 10% in r²SCAN and 14% in HISS.", "lab_check": "We found no measured barrier or rate that is known to be this defect's, so these values are unchecked. Models of films' anneals and transistors' drift that were built on like calculations have missed their tests against measurements.", "cell": {"atoms": "In36 Ga24 Zn12 O102", "side_Å": 13.03, "film's_density_g/cm³": 6.15}, "site": "cell 4, site 122 (In3Ga), an O that was chosen at random, apart from its cell's others", "charges": [{"charge": "0", "start": {"vacant_O_site_in_the_perfect_film": {"its_metals_(and_how_many_O_each_has)": "Ga at 1.97 Å (5 O), In at 2.12 Å (6 O), In at 2.19 Å (6 O), In at 2.22 Å (6 O)", "Bader_charge_e": -1.29, "electron's_potential_energy_over_the_mean_at_O_eV": 0.03}, "hydrogen_is": "two H on metals", "hydrogen": [{"nearest_O_Å": 2.415, "its_metals": "In at 1.77 Å (5 O), Ga at 1.87 Å (4 O)", "other_H_Å": 2.129, "Bader_charge_e": -0.43}, {"nearest_O_Å": 2.477, "its_metals": "In at 1.75 Å (4 O), In at 1.88 Å (4 O)", "other_H_Å": 2.129, "Bader_charge_e": -0.42}]}, "search": "91 relaxations at neighbouring places, 15 NEBs and 19 saddles", "ionising": "It can give electrons to the conduction band, as it becomes H₂. In r²SCAN the lowest such way found has its top 0.96 eV over the start. That is only an upper bound, and has no rate, since the band lies well over its true edge at this k-point.", "hops": "None with a converged saddle and its electrons trapped all the way was found within about 3.5 eV, which doesn't show that there is none."}], "note_on_the_runs": "A run of rough relaxations has up to four, with the time of all and the steps of the longest.", "run_times": ["rough r²SCAN relaxations of a search, in our DFT code, 24 runs (175 atoms): 175 to 772 s each on 8 vCPUs (AMD EPYC, Intel Xeon).", "rough r²SCAN bands, with their saddles and descents, in our DFT code, 15 runs (175 atoms): 202 to 2,663 s each on 8 vCPUs (AMD EPYC).", "r²SCAN saddle search and single point, in our DFT code (175 atoms): 212 s on 8 vCPUs (AMD EPYC)."]}